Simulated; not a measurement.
{"material": "amorphous Al₆₅Sc₂₉Si₆ oxide", "family": "silicate, aluminate and oxynitride glasses", "design": {"Al": 65, "Mg": 0, "Sr": 0, "La": 0, "Y": 0, "Sc": 29, "Ta": 0, "Ti": 0, "nitrogen": 0}, "nominal_atomic_percent": {"Al": 25.69, "Sc": 11.46, "Si": 2.37, "O": 60.47}, "method": "One small cell of this glass, which a learned potential quenched from the melt. r²SCAN in the DFT code relaxed the atoms without spin, in a cell whose volume the potential had set, and HSE06 was run on the result. A gap lies between a cell's highest filled and lowest empty levels at Γ, so tail and defect states count. The formation energy is from the elements' crystals and O₂ and N₂ molecules, with no correction. The quench is many orders of magnitude faster than any real melt's, and the glass has no hydrogen or pores, so a deposited film may be denser or lighter. This composition may crystallise or unmix when it is really melted.", "check_against_measurements": "None of these values has been checked against measurements.", "atoms_in_the_cell": {"Al": 21, "O": 49, "Sc": 9, "Si": 2}, "shows_crystalline_order": false, "formation_energy_ev_per_atom": -3.262, "r2scan_gap_ev": 4.483, "hse06_gap_ev": 5.692, "relaxation": {"converged": true, "steps": 6, "energy_change_ev": -0.081, "largest_force_left_ev_per_angstrom": 0.05}, "structure_from_the_learned_potential": {"cubic_cell_side_angstrom": 9.867, "positions_angstrom": {"Al": [[2.49, 6.256, 9.022], [0.056, 4.253, 2.572], [1.554, 8.941, 3.756], [1.478, 3.65, 0.017], [8.029, 3.615, 9.754], [6.682, 7.42, 2.979], [3.518, 7.334, 6.215], [8.769, 9.071, 3.03], [8.224, 1.361, 7.11], [2.224, 5.795, 2.777], [5.647, 9.798, 8.617], [4.189, 9.329, 3.676], [6.449, 3.748, 7.467], [1.553, 8.405, 0.975], [8.902, 7.106, 5.274], [9.494, 2.029, 4.174], [7.419, 4.593, 4.554], [4.61, 7.877, 0.781], [4.778, 5.148, 1.508], [7.956, 6.424, 0.862], [4.102, 1.505, 6.165]], "O": [[5.103, 0.507, 4.876], [3.067, 8.418, 4.847], [3.389, 2.59, 4.673], [9.801, 8.213, 4.276], [2.441, 1.468, 6.992], [3.23, 8.905, 0.424], [4.405, 0.147, 7.399], [7.667, 6.304, 4.145], [8.717, 3.666, 3.828], [6.26, 6.139, 1.644], [0.895, 9.626, 9.52], [5.055, 2.952, 6.723], [1.0, 5.178, 3.905], [0.885, 0.687, 4.773], [2.209, 2.045, 0.478], [9.823, 0.656, 7.254], [1.087, 7.04, 9.784], [0.494, 2.886, 5.813], [0.774, 2.513, 2.742], [2.799, 0.273, 3.008], [5.768, 8.194, 9.343], [4.551, 3.495, 1.033], [7.806, 2.778, 8.026], [5.286, 7.454, 6.463], [6.883, 4.925, 6.235], [8.52, 1.006, 2.886], [7.065, 0.18, 7.65], [7.044, 2.504, 0.859], [2.526, 7.42, 7.675], [8.078, 7.857, 1.902], [2.055, 7.505, 2.51], [6.1, 3.608, 3.954], [6.717, 4.797, 8.927], [0.129, 6.335, 6.46], [0.509, 9.365, 2.155], [1.976, 4.634, 8.522], [3.201, 5.606, 5.77], [7.97, 7.829, 6.59], [8.34, 7.002, 9.105], [7.963, 1.552, 5.365], [5.058, 8.214, 2.543], [5.125, 1.414, 2.381], [9.706, 2.934, 9.828], [3.871, 5.171, 3.048], [1.585, 4.65, 1.508], [8.693, 4.861, 1.252], [3.877, 6.246, 0.375], [7.146, 8.885, 4.009], [4.969, 1.174, 9.654]], "Sc": [[6.76, 6.669, 7.846], [4.445, 4.223, 4.942], [2.94, 2.211, 2.68], [0.232, 1.243, 1.083], [2.804, 0.568, 9.002], [6.422, 9.045, 5.925], [1.307, 4.848, 5.966], [0.067, 7.846, 8.182], [6.675, 1.603, 3.738]], "Si": [[5.485, 2.164, 0.966], [1.014, 1.382, 6.254]]}}, "structure_relaxed_by_dft": {"cubic_cell_side_angstrom": 9.867, "positions_angstrom": {"Al": [[2.491, 6.253, 9.052], [0.063, 4.256, 2.566], [1.546, 8.935, 3.767], [1.494, 3.653, 0.018], [8.041, 3.626, 9.741], [6.696, 7.431, 2.97], [3.496, 7.328, 6.24], [8.778, 9.078, 3.043], [8.219, 1.369, 7.092], [2.235, 5.8, 2.771], [5.648, 9.808, 8.612], [4.188, 9.308, 3.705], [6.45, 3.735, 7.462], [1.552, 8.412, 0.99], [8.894, 7.088, 5.268], [9.486, 2.031, 4.166], [7.408, 4.588, 4.544], [4.605, 7.901, 0.79], [4.787, 5.16, 1.515], [7.959, 6.429, 0.859], [4.104, 1.492, 6.185]], "O": [[5.098, 0.496, 4.882], [3.052, 8.413, 4.868], [3.398, 2.598, 4.681], [9.796, 8.204, 4.283], [2.432, 1.456, 6.988], [3.218, 8.917, 0.434], [4.381, 0.125, 7.419], [7.662, 6.294, 4.134], [8.711, 3.67, 3.805], [6.273, 6.148, 1.645], [0.893, 9.606, 9.518], [5.056, 2.942, 6.717], [0.993, 5.198, 3.894], [0.887, 0.68, 4.767], [2.199, 2.022, 0.484], [9.813, 0.665, 7.219], [1.077, 7.032, 9.81], [0.497, 2.887, 5.793], [0.795, 2.505, 2.751], [2.814, 0.267, 3.028], [5.76, 8.213, 9.354], [4.557, 3.514, 1.023], [7.811, 2.782, 8.021], [5.274, 7.465, 6.473], [6.853, 4.922, 6.226], [8.51, 1.009, 2.879], [7.044, 0.192, 7.618], [7.045, 2.521, 0.849], [2.508, 7.419, 7.705], [8.097, 7.86, 1.902], [2.063, 7.514, 2.517], [6.094, 3.596, 3.953], [6.719, 4.812, 8.909], [0.129, 6.315, 6.446], [0.517, 9.377, 2.16], [2.009, 4.636, 8.538], [3.188, 5.594, 5.795], [7.951, 7.802, 6.578], [8.342, 7.006, 9.092], [7.951, 1.568, 5.352], [5.053, 8.21, 2.561], [5.122, 1.429, 2.368], [9.718, 2.933, 9.83], [3.882, 5.19, 3.059], [1.583, 4.653, 1.505], [8.697, 4.872, 1.235], [3.874, 6.268, 0.397], [7.155, 8.877, 4.012], [4.979, 1.2, 9.638]], "Sc": [[6.767, 6.659, 7.821], [4.461, 4.216, 4.975], [2.936, 2.185, 2.711], [0.25, 1.246, 1.057], [2.801, 0.542, 8.982], [6.433, 9.035, 5.922], [1.313, 4.838, 5.936], [0.108, 7.801, 8.205], [6.662, 1.618, 3.725]], "Si": [[5.482, 2.182, 0.96], [1.011, 1.391, 6.236]]}}, "run_times": ["a learned potential's quench at 7 K/ps in LAMMPS, 4 melts to a run, 4 runs (397 to 400 atoms): 3,712 to 4,148 s each on 4 vCPUs (AMD EPYC).", "a learned potential's quench of 6 small cells in LAMMPS (81 atoms): 359 s on 4 vCPUs (AMD EPYC).", "r²SCAN relaxation, 6 runs (81 atoms): 47 to 76 s each on 16 vCPUs (Intel Xeon).", "r²SCAN single point, 6 runs (81 atoms): 9 to 11 s each on 16 vCPUs (Intel Xeon).", "HSE06 single point, 6 runs (81 atoms): 21 to 34 s each on 16 vCPUs (Intel Xeon)."]}